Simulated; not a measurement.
{"series": "Pairs of Ca on a site of Hf with a defect on a site of Hf in monoclinic HfO2, at the charge -1", "what_changes": "the partner", "about": "These values are gathered from the members' own records, and the series may have further members that aren't given here. A pair of members is compared in the methods that have both. The methods disagree on it if two put it in opposite orders, each by more than any stated margin, and it's otherwise too close to tell if one is within that margin. Signs are counted likewise. A percentage is null where the mean size is within the margin. Agreement between methods doesn't show that they're right.", "quantities": [{"quantity": "the relaxation volume with the Fermi level tied to the valence band's edge, in Å³", "methods_and_checks": ["Plane-wave PAW DFT, from supercells' stresses, with each method on its own lattice. Against measurements, and as a share of their mean size, HSE06 missed the volumes of 12 dopants in Si, Ge, GaAs and diamond by 20% on average, the pressure shifts of 16 levels in Si, Ge, GaAs and InP by 19%, and the traceless dipoles of 6 defects in Si and diamond by 26%, with every clear sign right. Most of those levels' shifts are largely the band's own. No other host was checked, and so no oxide or nitride."], "members": [{"member": "Nb on a site of Hf", "HSE06": 3.8, "DD-r²SCAN": 4.4, "r²SCAN": 4.5}, {"member": "Ta on a site of Hf", "HSE06": 3.9, "DD-r²SCAN": 4.5, "r²SCAN": 4.4}, {"member": "W on a site of Hf", "HSE06": 3.3, "DD-r²SCAN": 3.4, "r²SCAN": 3.4}], "agreement": {"margin": 0.7, "all methods": {"on_each_member's_sign": {"agree": 3, "disagree": 0}, "on_each_pair's_order": {"agree": 0, "disagree": 0, "too_close_to_tell": 3}}, "DD-r²SCAN against HSE06": {"on_each_member's_sign": {"agree": 3, "disagree": 0}, "on_each_pair's_order": {"agree": 0, "disagree": 0, "too_close_to_tell": 3}, "mean_difference": 0.433, "mean_absolute_difference_as_percent_of_the_mean_size": 11.8, "mean_absolute_difference_in_changes_between_members_as_percent_of_their_mean_size": null}, "r²SCAN against HSE06": {"on_each_member's_sign": {"agree": 3, "disagree": 0}, "on_each_pair's_order": {"agree": 0, "disagree": 0, "too_close_to_tell": 3}, "mean_difference": 0.433, "mean_absolute_difference_as_percent_of_the_mean_size": 11.8, "mean_absolute_difference_in_changes_between_members_as_percent_of_their_mean_size": null}}}]}